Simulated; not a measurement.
{"series": "Reactions with SiH2Cl2 in the gas: exchange of ligands, by its Si–H, at a precursor's CH3", "what_changes": "the precursor, which may be a fragment of one or the product of its earlier exchanges, and may never have been made", "about": "These values are gathered from the members' own records, and the series may have further members that aren't given here. A pair of members is compared in the methods that have both. The methods disagree on it if two put it in opposite orders, each by more than any stated margin, and it's otherwise too close to tell if one is within that margin. Signs are counted likewise. A percentage is null where the mean size is within the margin. Agreement between methods doesn't show that they're right.", "quantities": [{"quantity": "the reaction's enthalpy at 298 K, in kJ/mol", "methods_and_checks": ["Single points in def2-TZVPD in PySCF, on ωB97X-D3(BJ) structures (or in a few cases ωB97X-V's) that the learned potential OrbMol-v2 proposed, with harmonic thermal terms. Each is one reaction of free molecules in the gas, which was listed by rule, and the pair may react faster in another way. Against measurements on small molecules, ωB97M-V missed three of our five marks. Its reaction enthalpies are off by 7 kJ/mol on average (8%) in 27 cases with no transition metal, which passed, and by 20 (24%) in 14 with one, which missed. Its 16 rates of abstraction are off threefold on average, which passed. Its 12 other rates are off twentyfold, and their changes between like cases by 106%, which missed. The worst are its only two of transition metals: Ti(NMe2)4 with NH3 is ten million times too slow, for no known reason, and Fe(CO)4 with H2, which changes spin, 20,000 times too fast. Its 20 activation energies are off by 7 kJ/mol (42%), which missed. In that order CCSD(T), which lacks that Ti case, is off by 6%, 16%, elevenfold, eightfold and 21%. Four more cases have no calculated rate. Nearly all the rates are of silanes and germanes, and none is of Mo, W, Ru, Rh or Ir, nor of an exchange between centres, a silylation, an addition to an oxo or a transfer of O."], "members": [{"member": "Al(CH3)2Cl + SiH2Cl2 → AlH(CH3)Cl + SiHCl2CH3", "ωB97M-V": -11.4, "PW6B95-D3(BJ)": -10.0, "PBE0-D3(BJ)": -11.2, "r²SCAN-D4": -10.2}, {"member": "AlH(CH3)2 + SiH2Cl2 → AlH2(CH3) + SiHCl2CH3", "ωB97M-V": -15.5, "PW6B95-D3(BJ)": -14.0, "PBE0-D3(BJ)": -15.4, "r²SCAN-D4": -14.1}, {"member": "Ga(CH3)3 + SiH2Cl2 → GaH(CH3)2 + SiHCl2CH3", "ωB97M-V": -28.3, "PW6B95-D3(BJ)": -26.4, "PBE0-D3(BJ)": -28.1, "r²SCAN-D4": -28.2}, {"member": "In(CH3)3 + SiH2Cl2 → InH(CH3)2 + SiHCl2CH3", "ωB97M-V": -41.4, "PW6B95-D3(BJ)": -38.7, "PBE0-D3(BJ)": -41.4, "r²SCAN-D4": -42.0}, {"member": "Pt(CH3)2(cod) + SiH2Cl2 → PtH(CH3)(cod) + SiHCl2CH3 (cod is 1,5-cyclooctadiene, C8H12)", "note": "Its own record has doubts.", "ωB97M-V": -56.4, "PW6B95-D3(BJ)": -53.5, "PBE0-D3(BJ)": -55.9, "r²SCAN-D4": -54.8}, {"member": "Pt(MeCp)(CH3)3 + SiH2Cl2 → PtH(MeCp)(CH3)2 + SiHCl2CH3 (MeCp is methylcyclopentadienyl, C6H7)", "note": "Its own record has doubts.", "ωB97M-V": -75.2, "PW6B95-D3(BJ)": -70.8, "PBE0-D3(BJ)": -75.0, "r²SCAN-D4": -73.4}, {"member": "Ti(CH3)Cl3 + SiH2Cl2 → TiHCl3 + SiHCl2CH3", "ωB97M-V": -2.2, "PW6B95-D3(BJ)": 3.6, "PBE0-D3(BJ)": 2.8, "r²SCAN-D4": 6.4}], "agreement": {"margin": 4.0, "all methods": {"on_each_member's_sign": {"agree": 6, "disagree": 0, "too_close_to_tell": 1}, "on_each_pair's_order": {"agree": 20, "disagree": 0, "too_close_to_tell": 1}}, "PW6B95-D3(BJ) against ωB97M-V": {"on_each_member's_sign": {"agree": 6, "disagree": 0, "too_close_to_tell": 1}, "on_each_pair's_order": {"agree": 20, "disagree": 0, "too_close_to_tell": 1}, "mean_difference": 2.94, "mean_absolute_difference_as_percent_of_the_mean_size": 8.9, "mean_absolute_difference_in_changes_between_members_as_percent_of_their_mean_size": 6.0}, "PBE0-D3(BJ) against ωB97M-V": {"on_each_member's_sign": {"agree": 6, "disagree": 0, "too_close_to_tell": 1}, "on_each_pair's_order": {"agree": 21, "disagree": 0}, "mean_difference": 0.886, "mean_absolute_difference_as_percent_of_the_mean_size": 2.7, "mean_absolute_difference_in_changes_between_members_as_percent_of_their_mean_size": 4.7}, "r²SCAN-D4 against ωB97M-V": {"on_each_member's_sign": {"agree": 6, "disagree": 0, "too_close_to_tell": 1}, "on_each_pair's_order": {"agree": 20, "disagree": 0, "too_close_to_tell": 1}, "mean_difference": 2.01, "mean_absolute_difference_as_percent_of_the_mean_size": 6.6, "mean_absolute_difference_in_changes_between_members_as_percent_of_their_mean_size": 9.4}}}, {"quantity": "the enthalpy of the fastest path's highest saddle over the free reactants at 298 K, in kJ/mol", "methods_and_checks": ["Single points in def2-TZVPD in PySCF, on ωB97X-D3(BJ) structures (or in a few cases ωB97X-V's) that the learned potential OrbMol-v2 proposed, with harmonic thermal terms. Each is one reaction of free molecules in the gas, which was listed by rule, and the pair may react faster in another way. Against measurements on small molecules, ωB97M-V missed three of our five marks. Its reaction enthalpies are off by 7 kJ/mol on average (8%) in 27 cases with no transition metal, which passed, and by 20 (24%) in 14 with one, which missed. Its 16 rates of abstraction are off threefold on average, which passed. Its 12 other rates are off twentyfold, and their changes between like cases by 106%, which missed. The worst are its only two of transition metals: Ti(NMe2)4 with NH3 is ten million times too slow, for no known reason, and Fe(CO)4 with H2, which changes spin, 20,000 times too fast. Its 20 activation energies are off by 7 kJ/mol (42%), which missed. In that order CCSD(T), which lacks that Ti case, is off by 6%, 16%, elevenfold, eightfold and 21%. Four more cases have no calculated rate. Nearly all the rates are of silanes and germanes, and none is of Mo, W, Ru, Rh or Ir, nor of an exchange between centres, a silylation, an addition to an oxo or a transfer of O."], "members": [{"member": "Al(CH3)2Cl + SiH2Cl2 → AlH(CH3)Cl + SiHCl2CH3", "ωB97M-V": 80.0, "PW6B95-D3(BJ)": 69.0, "PBE0-D3(BJ)": 62.8, "r²SCAN-D4": 64.6}, {"member": "AlH(CH3)2 + SiH2Cl2 → AlH2(CH3) + SiHCl2CH3", "ωB97M-V": 66.6, "PW6B95-D3(BJ)": 55.6, "PBE0-D3(BJ)": 49.7, "r²SCAN-D4": 51.4}, {"member": "Ga(CH3)3 + SiH2Cl2 → GaH(CH3)2 + SiHCl2CH3", "ωB97M-V": 85.0, "PW6B95-D3(BJ)": 77.2, "PBE0-D3(BJ)": 69.5, "r²SCAN-D4": 69.1}, {"member": "In(CH3)3 + SiH2Cl2 → InH(CH3)2 + SiHCl2CH3", "ωB97M-V": 77.2, "PW6B95-D3(BJ)": 68.2, "PBE0-D3(BJ)": 64.3, "r²SCAN-D4": 63.3}, {"member": "Pt(CH3)2(cod) + SiH2Cl2 → PtH(CH3)(cod) + SiHCl2CH3 (cod is 1,5-cyclooctadiene, C8H12)", "note": "Its own record has doubts.", "ωB97M-V": 45.4, "PW6B95-D3(BJ)": 46.8, "PBE0-D3(BJ)": 42.4, "r²SCAN-D4": 48.7}, {"member": "Pt(MeCp)(CH3)3 + SiH2Cl2 → PtH(MeCp)(CH3)2 + SiHCl2CH3 (MeCp is methylcyclopentadienyl, C6H7)", "note": "Its own record has doubts.", "ωB97M-V": 148.3, "PW6B95-D3(BJ)": 144.9, "PBE0-D3(BJ)": 129.3, "r²SCAN-D4": 120.8}, {"member": "Ti(CH3)Cl3 + SiH2Cl2 → TiHCl3 + SiHCl2CH3", "ωB97M-V": 111.8, "PW6B95-D3(BJ)": 87.1, "PBE0-D3(BJ)": 88.1, "r²SCAN-D4": 92.6}], "agreement": {"margin": 4.0, "all methods": {"on_each_member's_sign": {"agree": 7, "disagree": 0}, "on_each_pair's_order": {"agree": 19, "disagree": 0, "too_close_to_tell": 2}}, "PW6B95-D3(BJ) against ωB97M-V": {"on_each_member's_sign": {"agree": 7, "disagree": 0}, "on_each_pair's_order": {"agree": 20, "disagree": 0, "too_close_to_tell": 1}, "mean_difference": -9.36, "mean_absolute_difference_as_percent_of_the_mean_size": 11.1, "mean_absolute_difference_in_changes_between_members_as_percent_of_their_mean_size": 23.8}, "PBE0-D3(BJ) against ωB97M-V": {"on_each_member's_sign": {"agree": 7, "disagree": 0}, "on_each_pair's_order": {"agree": 20, "disagree": 0, "too_close_to_tell": 1}, "mean_difference": -15.5, "mean_absolute_difference_as_percent_of_the_mean_size": 17.6, "mean_absolute_difference_in_changes_between_members_as_percent_of_their_mean_size": 18.7}, "r²SCAN-D4 against ωB97M-V": {"on_each_member's_sign": {"agree": 7, "disagree": 0}, "on_each_pair's_order": {"agree": 19, "disagree": 0, "too_close_to_tell": 2}, "mean_difference": -14.8, "mean_absolute_difference_as_percent_of_the_mean_size": 18.0, "mean_absolute_difference_in_changes_between_members_as_percent_of_their_mean_size": 25.5}}}]}